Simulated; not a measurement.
{"formula": "SrNb10SiO19", "space_group": "P6_3", "property": "magnetic ground state among collinear orders", "method": {"name": "r²SCAN", "program": "dft", "known_error": "On insulators without a U in our tests, it told rightly whether a magnet has a net moment or is an antiferromagnet in 124 of 135, missed measured ordered moments by 0.4 μB on average, and gave an order to 9 of 22 that really have none. Its competing phases and elements may have used any of our builds. Put on one zero, their energies agreed within 0.13 meV per atom in nine of ten, but about one magnetic run in fifty ended in another state."}, "notes": ["The moments are spins alone, and a site's is that within a sphere whose radius is about 0.4 of its atom's shortest bond.", "A label such as Nb2 counts that element's sites, in the structure's order."], "caution": "Some of these results are doubtful; see the notes after them.", "values": {"magnetic_order": "antiferromagnetic", "kind_of_order_is_decided_in_this_method": true, "net_moment_μB_per_formula_unit": 0.0, "site_moments_μB": {"Nb2": [0.26, -0.26]}, "list_of_orders": [{"order": "the ground state's order (spins opposed in none of the Nb2–Nb2 pairs at 2.80 Å, 2/3 at 5.18 Å and none at 7.42 Å)", "energy_meV_per_magnetic_atom": -5.3}, {"order": "spins opposed in none of the Nb2–Nb2 pairs at 2.80 Å, 2/3 at 5.18 Å and all at 7.42 Å", "energy_meV_per_magnetic_atom": -4.8}, {"order": "spins opposed in none of the Nb2–Nb2 pairs at 2.80 Å, none at 5.18 Å and all at 7.42 Å", "energy_meV_per_magnetic_atom": -1.0}, {"order": "spins opposed in none of the Nb2–Nb2 pairs at 2.80 Å, none at 5.18 Å and half at 7.42 Å", "energy_meV_per_magnetic_atom": -0.5}, {"order": "parallel spins", "energy_meV_per_magnetic_atom": 0}]}, "structure": {"cell": {"a": 7.748, "c": 14.486}, "sites": [["Sr", "2b", "1/3", "2/3", 0.0033], ["Nb", "2b", "1/3", "2/3", 0.2708], ["Nb", "6c", 0.0474, 0.8194, 0.4316], ["Nb", "6c", 0.1142, 0.6394, 0.7656], ["Nb", "6c", 0.1352, 0.4501, 0.6041], ["Si", "2a", 0, 0, 0.2144], ["O", "2a", 0, 0, 0.3282], ["O", "6c", 0.0543, 0.7893, 0.0048], ["O", "6c", 0.0794, 0.8511, 0.6843], ["O", "6c", 0.0936, 0.6416, 0.5228], ["O", "6c", 0.1007, 0.5923, 0.1841], ["O", "6c", 0.1353, 0.4383, 0.8534], ["O", "6c", 0.1596, 0.4238, 0.3416]], "relaxed_in": "r²SCAN", "starting_structure": "a guess, made by putting other elements into another crystal's structure, and relaxing or resizing it with learned potentials"}, "ground_state": {"method": "r²SCAN", "program": "dft", "energy_above_hull_meV_per_atom": 0}, "notes_on_the_results": {"notes": ["By their coarse meshes of k-points, the list's energies can be several meV off.", "Spins are parallel out to 2.80 Å, and opposed in 2/3 of the Nb2–Nb2 pairs at 5.18 Å and in 2/3 at 5.94 Å.", "This is the lowest state found from 12 collinear starts. The list's distances and energies, per magnetic atom, are from rougher runs with fewer k-points, on the structure relaxed from parallel spins. With the full k-points, and relaxed only where that promised a gain, this state lies 5.3 meV per magnetic atom below parallel spins. Relaxing this order promised next to no gain, so its structure is the one to which the parallel start relaxed. The list leaves out further states, from +21 up. The atoms that count as magnetic here are 3/10 of the Nb.", "Where a spin is spread over several atoms, as here, the gap in r²SCAN was typically about half of HSE06's in our tests."]}}